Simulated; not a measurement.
{"material": "Im-3m Fe(110) on F-43m CdS(110)", "family": "metals on semiconductors and insulators", "design": {"substrate": "CdS F-43m", "film": "Fe", "fit": 1}, "method": "One abrupt interface between two stoichiometric slabs in vacuum, at 0 K, with the film strained to the substrate. Indices are on the axes of each space group's standard setting. Each crystal was relaxed beforehand in r²SCAN+rVV10 in VASP. The learned potential PET-MAD ranked its faces and endings, and with D3 chose the arrangement, and but for magnetic metals and some other magnets set the film's thinning and inner displacements and each slab's far face, which DFT holds as they are. r²SCAN+rVV10 in our DFT code (PAW, 480 eV, dipole correction) relaxed up to 6 Å on each side of the interface, and the same atoms of each slab alone, for up to three pairs of endings. The values are those of the pair with the highest work of separation less the cost of its two cuts, which is the potential's less what the bare slabs gain in DFT. Band edges are those of the unstrained bulk crystals in HSE06, plus any spin–orbit shift from r²SCAN in VASP, lined up by the atoms' potentials in each slab's middle, and followed to the interface along any field there.", "check_against_measurements": {"summary": "The barriers were compared with published measurements on 249 pairs, whatever face was measured and with a pair's two barriers related by its measured gap, and were 0.45 eV off for electrons and 0.53 for holes (root mean square), with the largest misses on wide gaps. Their differences between two substrates under one metal beat predicting none, though for electrons only narrowly without the gaps of over 5 eV, but those between two metals on one substrate didn't: they were 0.44 eV off against 0.38, though 70% of those measured at 0.2 eV or more had the right sign. The works were compared with those of 62 pairs, mostly from liquid drops on ceramics or glass and then raised by 28% (the median by which the solid metals' calculated surface energies exceed their liquids' measured surface tensions), and were 0.76 J/m² too high on average, most of all on nitrides, SiC and diamond, and their differences were worse than predicting none (1.04 against 0.54 J/m²). The dipole is unchecked. Where two metals' barriers were calculated to differ by 0.65 eV or more, the measured difference was typically a third of that, so a ranking of metals is the calculation's, and may not hold in real contacts. The 25 electron barriers that were calculated at 0.6 eV or less, with 1.5 eV or more for holes, were 0.5 eV too low on average. About a fifth of the library was added after this comparison: most of its magnets, ordered alloys and semimetals, every crystal of over 24 atoms, and those with Pr, Nd or a noble gas. Eleven electron barriers with those metals, seven of them Cr's, were then 0.77 eV off, or 0.43 without Cr on BN, which was 2.2 eV too low. Three more were stopped unfinished.", "properties": {"electron barrier": {"bar": "missed, with an error in a change of substrate of 0.63 eV, against a bar of 0.40 and 1.31 for predicting no change", "least_change_taken_as_resolved": "0.65 eV"}, "hole barrier": {"bar": "missed, with an error in a change of substrate of 0.80 eV, against a bar of 0.40 and 1.71 for predicting no change", "least_change_taken_as_resolved": "0.8 eV"}}, "failed": {"a barrier's change between two metals on one substrate": "an error of 0.44 eV, against a bar of 0.40 and 0.38 for predicting no change", "work of separation": "an error in a change of 1.04 J/m², against a bar of 0.45 and 0.54 for predicting no change"}}, "known_limit": "Against measurements of liquid metals on crystals with a gap, this method's works of separation did worse than predicting no change. They are those of ideal, clean faces, and can be many times the measured ones, above all on diamond, SiC and nitrides. Our DFT code often warns that a k-mesh, which is shifted off Γ, lacks the crystal's symmetry. For 107 bulk crystals with that warning, the HSE06 gaps were within 0.1 eV of VASP's. Its effect on the slabs is untested.", "warnings": ["Nothing tests how far the two crystals would react in time, or whether this interface could be grown. Other faces, endings or oxygen contents can give very different values."], "caution": "Some of these results are doubtful; see the notes after them.", "substrate": {"formula": "CdS", "space_group": "F-43m", "lattice_lengths_A": [5.862, 5.862, 5.862], "face": "(110)", "cells_in_the_ending": 1, "outer_planes_before_relaxing": "CdS, CdS at 2.1 Å", "on_the_relaxed_bare_face": "each element's outermost atom lies at a depth of 0.0 Å for S and 0.7 Å for Cd", "hse06_gap_eV": 2.11, "r2scan_rvv10_gap_without_spin_orbit_coupling_eV": 1.5, "spin_orbit_coupling_included": true, "bare_ionisation_energy_eV": 6.69, "bare_electron_affinity_eV": 4.58}, "film": {"formula": "Fe", "space_group": "Im-3m", "lattice_lengths_A": [2.855, 2.855, 2.855], "face": "(110)", "cells_in_the_ending": 1, "outer_planes_before_relaxing": "Fe, Fe at 2.0 Å", "note": "The lattice lengths are the unstrained crystal's, and the bare levels the strained film's.", "bare_work_function_eV": 4.77}, "fit": "4 cells of Fe(110) on 1 of CdS(110), with [1-10] along [1-10], in 24.3 Å² and 46 atoms; the film is strained by +2.7% and +2.7% in the plane and −2.9% along its normal", "values": {"electron_barrier_eV": -0.22, "hole_barrier_eV": 2.33, "work_of_separation_J_per_m2": 2.02, "shortest_distance_across_A": 2.32, "interface_dipole_eV": 0.4}, "standard_errors": {"electron_barrier_eV": 0.22, "hole_barrier_eV": 0.22, "interface_dipole_eV": 0.22}, "definitions": {"electron_barrier_eV": "The substrate's conduction edge less the Fermi level.", "hole_barrier_eV": "The Fermi level less the substrate's valence edge.", "work_of_separation_J_per_m2": "The energy to part the interface into two relaxed slabs, with the film still strained.", "shortest_distance_across_A": "The shortest distance between an atom of the substrate and one of the film.", "interface_dipole_eV": "How far joining raises the film's levels against the substrate's, from where a common vacuum level puts them.", "standard_errors": "Rough allowances for tied endings, a field in a slab, charge in r²SCAN's bands or a semimetal's gap on the k-mesh. They aren't statistical, and leave out the method's own error."}, "search": ["the learned potential PET-MAD, with D3's dispersion, relaxed 32 placings, and has a work of separation of 2.65 J/m² for this one", "CdS ends, before relaxing and in one cell of its face, in CdS, CdS at 2.1 Å", "the potential has no spin, and was given Cr in place of Fe", "in the search, ferromagnetic Fe kept its bulk's structure throughout"], "other_endings": [], "bonding": "shortest distance across 2.32 Å (Fe–S, the film's atom first); contacts within 1.17 times their covalent radii and 0.7 Å of both atoms' shortest: Fe–S 12.3 per nm² at 2.32–2.44 Å, Fe–Cd 12.3 per nm² at 2.60–2.75 Å", "structure": {"cell_A": [[4.145, 0.0, 0.0], [0.0, 5.862, 0.0], [0.0, 0.0, 46.08]], "symbols": "Cd S Cd S Cd S Cd S Cd S Cd S Cd S Cd S Cd S Cd S Cd S Fe Fe Fe Fe Fe Fe Fe Fe Fe Fe Fe Fe Fe Fe Fe Fe Fe Fe Fe Fe Fe Fe Fe Fe", "substrate_atoms": 22, "positions_from_the_learned_potential_A": [[0.01, 0.44, 7.25], [2.08, 1.59, 6.6], [2.08, 2.96, 8.7], [0.01, 4.42, 8.87], [0.0, 0.05, 10.94], [2.08, 1.51, 10.84], [2.07, 2.93, 12.95], [0.0, 4.4, 12.95], [0.0, 0.0, 15.02], [2.07, 1.47, 15.02], [2.07, 2.93, 17.09], [0.0, 4.4, 17.09], [0.0, 0.0, 19.16], [2.07, 1.47, 19.16], [2.07, 2.93, 21.24], [0.0, 4.4, 21.24], [4.13, 0.06, 23.22], [2.06, 1.5, 23.36], [2.07, 2.94, 25.41], [0.01, 4.4, 25.26], [3.56, 5.4, 27.43], [2.55, 2.39, 28.01], [1.0, 0.92, 39.48], [1.0, 5.32, 37.52], [1.0, 0.92, 35.56], [1.0, 5.32, 33.6], [1.0, 0.92, 31.64], [1.0, 5.32, 29.68], [3.08, 2.39, 39.48], [3.08, 0.92, 37.52], [3.08, 2.39, 35.56], [3.08, 0.92, 33.6], [3.08, 2.39, 31.64], [3.08, 0.92, 29.68], [1.0, 3.85, 39.48], [1.0, 2.39, 37.52], [1.0, 3.85, 35.56], [1.0, 2.39, 33.6], [1.0, 3.85, 31.64], [1.0, 2.39, 29.68], [3.08, 5.32, 39.48], [3.08, 3.85, 37.52], [3.08, 5.32, 35.56], [3.08, 3.85, 33.6], [3.08, 5.32, 31.64], [3.08, 3.85, 29.68]], "relaxed_positions_A": [[0.01, 0.44, 7.25], [2.08, 1.59, 6.6], [2.08, 2.96, 8.7], [0.01, 4.42, 8.87], [0.0, 0.05, 10.94], [2.08, 1.51, 10.84], [2.07, 2.93, 12.95], [0.0, 4.4, 12.95], [0.0, 0.0, 15.02], [2.07, 1.47, 15.02], [2.07, 2.93, 17.09], [0.0, 4.4, 17.09], [0.0, 0.0, 19.16], [2.07, 1.47, 19.16], [2.07, 2.93, 21.24], [0.0, 4.4, 21.24], [4.2, 0.06, 23.25], [2.13, 1.49, 23.34], [2.21, 2.9, 25.44], [0.15, 4.38, 25.24], [3.77, 5.25, 27.49], [2.68, 2.19, 27.88], [0.9, 0.75, 39.46], [0.9, 5.14, 37.5], [0.9, 0.75, 35.54], [0.9, 5.14, 33.58], [0.88, 0.77, 31.62], [0.88, 5.13, 29.77], [2.98, 2.21, 39.46], [2.98, 0.75, 37.5], [2.98, 2.21, 35.54], [2.97, 0.75, 33.58], [2.95, 2.21, 31.58], [2.9, 0.68, 29.63], [0.9, 3.68, 39.46], [0.9, 2.21, 37.5], [0.9, 3.68, 35.54], [0.9, 2.21, 33.59], [0.88, 3.64, 31.62], [0.83, 2.2, 29.47], [2.98, 5.14, 39.46], [2.98, 3.68, 37.5], [2.98, 5.14, 35.54], [2.97, 3.67, 33.58], [2.96, 5.13, 31.62], [2.91, 3.72, 29.61]], "largest_force_eV_per_A": 0.076}, "notes_on_the_results": {"warnings": ["The Fermi level has reached r²SCAN's own conduction band, whose carriers hold it back, so the barriers are less sure. The edges are read just behind the relaxed atoms.", "A negative barrier's size isn't reliable, since the edges were corrected after the charge had settled, and the k-mesh misses the band's extremum. It means that there is little or no barrier, and that the other is about the gap."]}, "run_times": ["structure search with the learned potential PET-MAD and D3 (46 atoms): 124 s on 16 vCPUs (AMD EPYC).", "r²SCAN+rVV10 potentials and edges of a bulk crystal in our DFT code (2 atoms): 13 s on 16 vCPUs (Intel Xeon).", "HSE06 band edges of a bulk crystal in our DFT code (2 atoms): 7 s on 16 vCPUs (Intel Xeon).", "r²SCAN+rVV10 relaxation of a slab in our DFT code, 3 runs (22 to 46 atoms): 25 to 752 s each on 16 vCPUs (AMD EPYC, Intel Xeon).", "r²SCAN+rVV10 single point of a slab in our DFT code, 3 runs (22 to 46 atoms): 24 to 435 s each on 16 vCPUs (AMD EPYC)."]}